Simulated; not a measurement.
{"formula": "LaCuZnAs2", "space_group": "P3m1", "property": "second-order optical susceptibility", "method": {"name": "r²SCAN perturbation theory to third order, for the electrons at low frequency with the ions held", "program": "The DFT code, with our own scripts for the figures over directions", "known_error": "The error of these figures isn't known, since our tests against measurement counted no such run."}, "notes": ["The response has local fields but no excitons, and keeps r²SCAN's own gap, which is about 0.3 eV on its k-mesh, though a mesh can miss the band edges.", "Copper's filled 3d levels lie too high in r²SCAN, which often makes the gap far too narrow, so the electrons' response may be several times too large."], "caution": "Some of these results are doubtful; see the notes after them.", "values": {"powder_d_pm_per_V": null, "largest_d_with_pump_and_harmonic_polarised_alike_pm_per_V": null}, "structure": {"cell": {"a": 4.194, "c": 6.946}, "sites": [["La", "1a", 0, 0, 0], ["Cu", "1b", "1/3", "2/3", 0.3428], ["Zn", "1c", "2/3", "1/3", 0.6093], ["As", "1b", "1/3", "2/3", 0.7192], ["As", "1c", "2/3", "1/3", 0.2527]], "relaxed_in": "r²SCAN", "starting_structure": "a guess, made by putting other elements into another crystal's structure, and relaxing or resizing it with learned potentials"}, "ground_state": {"method": "r²SCAN", "program": "dft", "energy_above_hull_meV_per_atom": 2, "magnetic_order": "none"}, "notes_on_the_results": {"notes": ["This run failed a check, so its figures are only in these notes, as calculated, and aren't given as values. In r²SCAN the gap is only 0.29 eV, under our limit of 0.3 eV, below which a response of third order may be far off.", "d = χ⁽²⁾/2 in pm/V, with x along a and z along c: d₂₂ = −400, d₃₁ = +306, d₃₃ = +87.2, and symmetry gives the rest.", "Kurtz and Perry's root mean square over orientations, as for a powder, is 417 pm/V. With the pump and its harmonic polarised alike, d reaches 623 pm/V, at θ = 65° from z and φ = 30° from x.", "The electrons' refractive index at low frequency is 4.097 for light polarised across c and 4.218 along it. Miller's ratio, the powder's d over the cube of the mean susceptibility of 16.1, is 0.100 pm/V. The run bounds its own numerical error at 0.22 pm/V in an entry of d.", "The remaining notes are on the crystal's structure and ground state.", "In r²SCAN, a gap as narrow as this crystal's is often half the real one, or less."]}, "run_times": {"this_property": ["r²SCAN DFPT Raman tensors and χ⁽²⁾ with their ground state (5 atoms, 144 k-points, 1,352-point k-mesh for the density and further k-points of its own for the field's response): 13 min on 16 vCPUs (AMD EPYC)."]}}